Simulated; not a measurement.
{"film": "amorphous In–Ga–Zn oxide (In:Ga:Zn = 1:2:1)", "defect": "an added N₂ molecule", "series": "N₂ molecules in amorphous In–Ga–Zn oxide (In:Ga:Zn = 1:2:1), from site to site", "method": "Plane-wave PAW DFT in our DFT code, at the one k-point (¼, ¼, ¼) and at the film's own fixed lattice. r²SCAN found the structures, with the middle of a smooth cutoff at 330 eV in the searches and then at 540 eV. HSE06, DD-PBE0 and HISS are single points at those structures, at 510 eV. DD-PBE0 has 1/ε∞ = 0.287 of exact exchange, by the film's calculated ε∞, and HISS is a double range-separated hybrid. An even number of electrons was relaxed without spin, and then tested for a lower magnetic state in r²SCAN, but not in the hybrids. \"HSE06, relaxed\" is no single point, but has each structure converged again in HSE06. At each charge DFT relaxed starting structures about the site. Where a first round of those gave a form of the wanted sort, with an even number of electrons, a learned potential proposed more. The lowest form of that sort was taken, which needn't be the lowest in the cell. Where hops were searched, it then settled, step by step, into any lower minimum that it reaches with its charge kept, either over less than 0.2 eV or, if that minimum is no hop away, by a way no higher than its lowest hop. The film wasn't annealed about it. Only whole, neutral N₂ was searched. The first starts lay within about 3.5 Å of the chosen O, and were followed wherever they relaxed to. No dispersion correction was added, which would lower a molecule's energy in the film. Its turning and rattling are treated as harmonic vibrations, which is crude in a wide void. A hop moves the defect by over 1.5 Å, or changes which anions are bonded to each other. It keeps its charge all the way, and in r²SCAN has a barrier back of at least 0.15 eV. Ways on which the charge leaves for a band weren't aimed at, and don't count. A hop may only cross the void that it's in, and leaving that can take several times as much, so the lowest doesn't show how mobile it is. It starts beside its cell's widest void, so the barriers to leaving that are probably higher than those between narrower places. A hop's barrier is r²SCAN's highest saddle over the start, with no zero-point energy or correction for images. Where it has several, those within 0.1 eV of that one were tested too, and some lower ones, as where its prefactor is large. Its rate adds the waiting time over any of them that lengthens the wait by a quarter or more in some method. An untested one may still be the slowest. A rate is along that one way, and counts no time in any minimum but the start. A hop's end may fall further. A single hop may be undone, so these aren't the activation energies of diffusion. Climbing-image nudged elastic bands (NEBs) ran towards the likeliest neighbouring minima. A saddle was sought at each hump, and any that converged was relaxed down both sides, until saddles, or NEBs with no hump, joined the two ends, or a few rounds had run. The lowest hops found are given, with each sort of end in turn. Rates are from harmonic transition-state theory with quantum modes and no thermal expansion, times Skodje and Truhlar's tunnelling factor for a parabolic barrier. A prefactor is one saddle's rate divided by exp(−barrier/kT), so it includes the zero-point energy, which the barrier leaves out. Every method's rate has r²SCAN's prefactor, in which any other mode within 15 cm⁻¹ of zero counts as 15. The modes are the whole cell's, at the lower cutoff. Structures and charges are r²SCAN's. A way that was still unjoined after a few rounds of NEBs was dropped, unless those put it under every joined hop, in which case more were run. In, Ga and Zn count as bonded to O, F or N within 2.65, 2.35 and 2.5 Å, and to Cl within 0.35 more. Two anions are bonded within 2.1 Å, or 2.3 with Cl. A metal's count of O leaves out an added O₂. Its bond to O is broken or made if it passes that length by 0.15 Å on both sides.", "film's_making": "The film is modelled by 8 cubic, periodic and stoichiometric cells of 171 atoms, with no surface and no hydrogen of their own. A learned potential cooled each from a melt, at 10 K/ps from 1,900 to 700 K, at no pressure. r²SCAN relaxed the cells to zero pressure, though a cube keeps a shear stress of about 1 GPa, and aged them: it put a vacancy (neutral, and +2) or a proton at each O, or a hydride beside each metal atom, relaxed, undid that and relaxed again, and kept any form that was over 0.04 eV lower with no O–O or metal–metal bond. A wider search can still find lower ones. A sputtered or ALD film isn't made so, and its structure may differ.", "known_errors": "At 14 sites of seven such defects in two compositions, r²SCAN's search was repeated with about twice the starts and paths. Two, of F and Cl in an O's place, found lower starts and hadn't ended. Of the others' 14 lowest barriers, eight stayed within 0.05 eV, and six fell, by 3 to 23%, so a lower hop is often missed. Converged again in cells four times as large, in r²SCAN at the lower cutoff, 13 barriers moved by 0.06 eV (root mean square; 4% of their mean), and one of them by about 20%. Another, which moves 26 atoms, didn't converge there. At the same structures, 94 r²SCAN barriers, none of them O₂'s, differed in VASP by 0.05 eV (root mean square; 4% of their mean), and the oxide ion's by 9%. Against the RPA at the same structures, 131 barriers of F, Cl, N₂ and the oxide ion differed by 8% in r²SCAN, 4% in HSE06, 5% in DD-PBE0 and 14% in HISS (root mean squares, over their mean of 1.3 eV). These defects' prefactors weren't tested, and nor was the harmonic approximation.", "lab_check": "We know of no measured barrier or rate that is surely this defect's, so these values are unchecked.", "cell": {"atoms": "In18 Ga36 Zn18 O99", "side_Å": 12.88, "film's_density_g/cm³": 5.66}, "site": "cell 2, site 126, an O that was chosen beside its cell's widest void", "charges": [{"charge": "0", "start": {"it_is": "an N₂ molecule", "bonds": ["N–N at 1.096 Å"], "its_anions": [{"atom": "N", "its_metals_(and_how_many_O_each_has)": "none", "Bader_charge_e": -0.05}, {"atom": "N", "its_metals_(and_how_many_O_each_has)": "none", "Bader_charge_e": -0.03}]}, "search": "12 relaxations at neighbouring places, 19 NEBs and 13 saddles, some of which may be the same", "hops": [{"hop": "N₂ moves to another place", "its_move_Å": 4.42, "saddles_on_the_way": 1, "film's_change": {"furthest_move": "N by 4.80 Å", "move_over_0.5_Å": "2 N, 1 O, 1 In and 1 Zn", "bonds_broken": "1 In–O and 2 Zn–O", "bonds_made": "1 In–O, 2 Ga–O and 1 Zn–O"}, "saddle": {"its_unstable_mode_moves_most": "N", "bonds": ["N–N at 1.103 Å"], "its_anions": [{"atom": "N", "its_metals_(and_how_many_O_each_has)": "Zn at 2.28 Å (3 O)", "Bader_charge_e": -0.13}, {"atom": "N", "its_metals_(and_how_many_O_each_has)": "none", "Bader_charge_e": 0.01}], "atoms_within_3.5_Å_of_the_moving_N_xyz": "N 0.00 0.00 0.00; N -0.86 0.68 -0.16; Zn 1.07 1.54 1.30; O 0.69 -0.44 -2.37; Zn 2.29 -0.66 -1.39; In -0.90 -1.59 -2.19; O -2.67 -0.60 0.97; O -0.52 1.71 2.38; O 1.15 2.82 -0.14; O 0.38 -0.99 2.88; Ga -2.14 0.73 2.13; O -0.79 1.78 -2.53; O 2.53 0.68 2.09; O -2.66 -0.46 -2.00; O -1.21 -3.14 -0.85", "imaginary_wavenumber_cm⁻¹": 55}, "end": {"it_is": "an N₂ molecule", "bonds": ["N–N at 1.099 Å"], "its_anions": [{"atom": "N", "its_metals_(and_how_many_O_each_has)": "Zn at 2.06 Å (3 O)", "Bader_charge_e": -0.17}, {"atom": "N", "its_metals_(and_how_many_O_each_has)": "none", "Bader_charge_e": 0.04}]}, "end_over_the_start_eV": {"r²SCAN": 2.4, "HSE06": 2.48, "DD-PBE0": 2.47, "HISS": 2.49, "HSE06, relaxed": 2.48}, "barrier_eV": {"r²SCAN": 2.69, "HSE06": 2.78, "DD-PBE0": 2.79, "HISS": 2.87, "HSE06, relaxed": 2.8}, "barrier's_range_across_methods": {"eV": 0.18, "percent_of_their_mean": 7}, "zero-point_change_eV": 0.03, "rates": {"100 °C": {"prefactor_THz": 0.21, "log10_of_the_rate_per_second": {"r²SCAN": -25.0, "HSE06": -26.3, "DD-PBE0": -26.3, "HISS": -27.5, "HSE06, relaxed": -26.4}, "range_in_decades": 2.5}, "250 °C": {"prefactor_THz": 0.22, "log10_of_the_rate_per_second": {"r²SCAN": -14.6, "HSE06": -15.5, "DD-PBE0": -15.5, "HISS": -16.3, "HSE06, relaxed": -15.6}, "range_in_decades": 1.8}, "400 °C": {"prefactor_THz": 0.23, "log10_of_the_rate_per_second": {"r²SCAN": -8.8, "HSE06": -9.5, "DD-PBE0": -9.5, "HISS": -10.2, "HSE06, relaxed": -9.6}, "range_in_decades": 1.4}}}], "barriers_of_the_other_hops_that_were_found,_in_r²SCAN_at_the_lower_cutoff_eV": [3.74]}], "note_on_the_runs": "A run of rough relaxations has up to four, with the time of all and the steps of the longest.", "run_times": ["rough r²SCAN relaxations of a search, in our DFT code, 3 runs (173 atoms): 564 to 1,682 s each on 4 vCPUs (AMD EPYC, Intel Xeon).", "rough r²SCAN bands, with their saddles and descents, in our DFT code, 19 runs (173 atoms): 627 to 6,559 s each on 4 vCPUs (AMD EPYC, AMD EPYC 9755, Intel Xeon).", "r²SCAN saddle search and single point, in our DFT code (173 atoms): 422 s on 8 vCPUs (AMD EPYC 9755).", "single points in HSE06, DD-PBE0, HISS, with the search for lower states, in our DFT code, 2 runs (173 atoms): 42 to 46 s each on one H100.", "HSE06 saddle search and single point, in our DFT code (173 atoms): 34 s on one H100.", "r²SCAN relaxation and single point, in our DFT code (173 atoms): 308 s on 8 vCPUs (AMD EPYC 9755).", "HSE06 relaxation and single point, in our DFT code (173 atoms): 32 s on one H100.", "the whole cell's rough r²SCAN force constants, by finite differences, in our DFT code, 2 runs (173 atoms): 210 to 222 s each on one H100."]}